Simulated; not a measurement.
{"formula": "Fr3LaNb2O8", "space_group": "P-3m1", "property": "orbital make-up of the electronic states", "method": {"name": "r²SCAN, with Löwdin's projections of the states", "program": "our DFT code", "known_error": "In our tests on 61 crystals, our DFT code and VASP agreed within 0.05 eV on a centre and 1 point on a share nine times in ten, but another choice of orbitals often changes a share by 10 to 60% of itself, and typically moves a centre by 0.1 eV, or by 0.3 for an early metal's d and 0.7 for a metal's p."}, "notes": ["Our DFT code projects the states on free atoms' orbitals, made orthogonal by Löwdin's method, and our own script averages over energy, so counts and shares are approximate.", "A shell's centre is the mean energy of the middle 80% of its filled states, over all its element's atoms, and its marks are the means around their 10% and 90% points. Its count includes its share of the bonds, so a formally empty shell has one too.", "What a shell has below the lowest energy that is counted, as in the 2s bands of N, O and F, is left out, so its count can be short.", "Energies are from the valence-band top, and states are counted down to −12 eV. A shell may have gaps between its marks, so its centre is a mean and needn't be a level. Weight in a distant band can pull a mark far out, and the centre too.", "The shares of the highest filled and the lowest empty state are means over any states that are degenerate with them. Those within 0.3 eV can differ, since a flatter band nearby can outweigh that state.", "The rest of the states lies in shells that aren't named, such as most elements' outer s, or in no orbital, as between the atoms. At the lowest empty state it is so large that the named shells are a poor description. Most metals' empty p shells aren't projected on, so their neighbours' counts and shares take in part of that weight.", "The d shell of La is wide enough to take in part of the neighbours' states, so its weight in the filled states can be too high.", "The f shell of La is empty in the free atom, so its count is mixed in from other states, and its weight in the filled states depends much on the projection.", "The values leave out spin–orbit coupling.", "The remaining notes are on the crystal's structure and ground state.", "Nearly all the compounds of Fr from which the hull is built are copies of like elements' compounds, so a missing competing phase is likelier than usual.", "In a wide-gap oxide of Ti, V, Nb, Ta, Mo or W, the gap in r²SCAN is typically 0 to 15% below the measured edge of absorption, by our tests."], "values": {"filled_shells": {"La 5d": {"electrons_per_atom": 1.1, "centre_eV": -1.99, "lower_mark_eV": -4.1, "upper_mark_eV": -0.6}, "La 4f": {"electrons_per_atom": 0.2, "centre_eV": -1.1, "lower_mark_eV": -2.2, "upper_mark_eV": -0.3}, "Nb 4d": {"electrons_per_atom": 2.8, "centre_eV": -2.27, "lower_mark_eV": -3.3, "upper_mark_eV": -1.8}, "O 2p": {"electrons_per_atom": 4.9, "centre_eV": -1.16, "lower_mark_eV": -2.6, "upper_mark_eV": -0.2}}, "shares_within_0.3_eV_of_the_valence_band_top_percent": {"O 2p": 96, "the rest": 3}, "shares_within_0.3_eV_of_the_conduction_band_bottom_percent": {"Nb 4d": 35, "La 5d": 24, "O 2p": 8, "La 4f": 1, "the rest": 33}, "shares_of_the_highest_filled_state_percent": {"O 2p": 98, "the rest": 1}, "shares_of_the_lowest_empty_state_percent": {"Nb 4d": 1, "the rest": 99}}, "structure": {"cell": {"a": 6.509, "c": 8.586}, "sites": [["Fr", "1a", 0, 0, 0], ["Fr", "2d", "1/3", "2/3", 0.2817], ["La", "1b", 0, 0, 0.5], ["Nb", "2d", "1/3", "2/3", 0.7338], ["O", "2d", "1/3", "2/3", 0.9428], ["O", "6i", 0.1758, 0.8242, 0.6636]], "relaxed_in": "r²SCAN", "starting_structure": "a guess, made by putting other elements into another crystal's structure, with its cell estimated from like compounds, by learned potentials and a fit to DFT's volumes"}, "ground_state": {"method": "r²SCAN", "program": "our DFT code", "energy_above_hull_meV_per_atom": 6, "magnetic_order": "none"}, "run_times": {"this_property": ["Our DFT code, r²SCAN single point with density of states (14 atoms, 75 k-points, 700-point k-mesh for the density of states): 12 s on 16 vCPUs (AMD EPYC)."]}}